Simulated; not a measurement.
{"formula": "Ba2NiP3", "space_group": "P2_1/c", "property": "plasma frequency and Fermi velocity", "method": {"name": "r²SCAN", "program": "The DFT code and BoltzTraP2 26.3.1", "known_error": "In our tests on 28 metals, its plasma frequencies missed the measured ones by 13% in the median and were mostly too high, most of all in the magnets Fe and FeSn, at 1.7 and 2.6 times the measured."}, "notes": ["BoltzTraP2 interpolated the bands from 5320 irreducible k-points. The sums over the Fermi surface are at 300 K, without spin–orbit coupling. The plasma frequency is Drude's, unscreened. All electrons are taken to have one mean free path λ, which isn't calculated. Correlations that make electrons heavier are left out."], "values": {"plasma_frequency_eV": 1.86, "rms_fermi_velocity_1e5_m_per_s": 2.57, "resistivity_times_mean_free_path_1e-16_ohm_m2": 40.9, "lowest_plasma_frequency_eV": 1.19, "highest_plasma_frequency_eV": 2.41, "resistivity_times_mean_free_path_along_best_axis_1e-16_ohm_m2": 27.2, "resistivity_times_mean_free_path_along_worst_axis_1e-16_ohm_m2": 73.5}, "structure": {"cell": {"a": 6.476, "b": 6.933, "c": 12.894, "beta": 90.16}, "sites": [["Ba", "4e", 0.1184, 0.2462, 0.1623], ["Ba", "4e", 0.3284, 0.7475, 0.0588], ["Ni", "4e", 0.3947, 0.6005, 0.3019], ["P", "4e", 0.1946, 0.0962, 0.4013], ["P", "4e", 0.2049, 0.0908, 0.8966], ["P", "4e", 0.4092, 0.5825, 0.7979]], "relaxed_in": "r²SCAN", "starting_structure": "a guess, made by putting other elements into another crystal's structure, and relaxing or resizing it with learned potentials"}, "ground_state": {"method": "r²SCAN", "program": "dft", "energy_above_hull_meV_per_atom": 44, "magnetic_order": "none"}, "notes_on_the_results": {"notes": ["The plasma frequency is 2.41 eV along b, 1.79 at 12° from [10−1] and 1.19 at 25° from [101], with a root mean square of 1.86. On their own k-mesh, these sums have 0.49 states per eV and atom at the Fermi level.", "The resistivity times λ is 27.2 × 10⁻¹⁶ Ω m² along b, 43.5 at 7° from [10−1] and 73.5 at 30° from [101], with a harmonic mean of 40.9."]}, "run_times": {"this_property": ["r²SCAN single point with band energies, 18 runs (24 atoms, 72 k-points): from 14 s (bands at 45 k-points) to 3.3 min (bands at 320 k-points) on 16 vCPUs, summing to 28 min.", "BoltzTraP2, band interpolation and Boltzmann transport, 5 runs (24 atoms, 7 bands): from 2 s (45 irreducible k-points) to 16 s (1,974 irreducible k-points) on 4 vCPUs (AMD EPYC), summing to 26 s.", "BoltzTraP2, band interpolation and Boltzmann transport (24 atoms, 7 bands, 5,320 irreducible k-points): 73 s on 32 vCPUs (Intel Xeon).", "Together these used 8.2 vCPU-hours."]}}